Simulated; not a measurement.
{"formula": "TiMnAl2", "space_group": "Cmcm", "property": "Bader charges", "method": {"name": "r²SCAN, with Bader's analysis of the density", "program": "our DFT code", "known_error": "In our tests on over 100 crystals, our DFT code's and VASP's mean charges of an element differed by 0.01 e in the median, and by about 0.3 e at most, in perchlorates, where our DFT code's match a calculation with all the electrons."}, "notes": ["A Bader charge is not an oxidation state: in a salt it's usually smaller, and in an alloy it also counts how the atoms share the space.", "Our own script averages the atoms' charges, and gives any maximum of the density on a bond between two like atoms of a non-metal or metalloid to those atoms.", "Electrons between the atoms, as in an electride, count as an atom's unless the density has a maximum there.", "The remaining notes are on the crystal's structure and ground state.", "r²SCAN can give a metal moments that are too large, or that the real one lacks, and can choose the wrong order."], "structure": {"cell": {"a": 4.07, "b": 9.538, "c": 6.47}, "sites": [["Ti", "4c", 0, 0.0768, 0.25], ["Mn", "4c", 0, 0.7929, 0.25], ["Al", "8f", 0, 0.3692, 0.0494]], "relaxed_in": "r²SCAN", "starting_structure": "a guess, made by putting other elements into a known structure and scaling its cell"}, "values": {"mean_charges_e": {"Ti": 1.22, "Mn": -1.93, "Al": 0.36}, "mean_basin_volumes_Å3": {"Ti": 12.2, "Mn": 22.5, "Al": 14.0}}, "ground_state": {"method": "r²SCAN", "program": "our DFT code", "energy_above_hull_meV_per_atom": 149, "magnetic_order": "ferrimagnetic"}, "run_times": {"this_property": ["Our DFT code, r²SCAN single point with Bader charges (8 atoms, 800 k-points, spin-polarised): 15 s on 16 vCPUs (AMD EPYC)."]}}